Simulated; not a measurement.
{"formula": "Ca3Au7Sn3", "space_group": "P6_3/m", "property": "plasma frequency and Fermi velocity", "method": {"name": "r²SCAN", "program": "The DFT code and BoltzTraP2 26.3.1", "known_error": "In our tests on 28 metals, its plasma frequencies missed the measured ones by 13% in the median and were mostly too high, most of all in the magnets Fe and FeSn, at 1.7 and 2.6 times the measured."}, "notes": ["BoltzTraP2 interpolated the bands from 7080 irreducible k-points. The sums over the Fermi surface are at 300 K, without spin–orbit coupling. The plasma frequency is Drude's, unscreened. All electrons are taken to have one mean free path λ, which isn't calculated. Correlations that make electrons heavier are left out."], "structure": {"cell": {"a": 8.181, "c": 9.775}, "sites": [["Ca", "6h", 0.3273, 0.0246, 0.25], ["Au", "2c", "1/3", "2/3", 0.25], ["Au", "12i", 0.014, 0.6693, 0.0957], ["Sn", "2b", 0, 0, 0], ["Sn", "4f", "1/3", "2/3", 0.5325]], "relaxed_in": "r²SCAN", "starting_structure": "a guess, made by putting other elements into another crystal's structure, and relaxing or resizing it with learned potentials"}, "values": {"plasma_frequency_eV": 3.86, "rms_fermi_velocity_1e5_m_per_s": 5.59, "resistivity_times_mean_free_path_1e-16_ohm_m2": 20.7, "lowest_plasma_frequency_eV": 3.31, "highest_plasma_frequency_eV": 4.11, "resistivity_times_mean_free_path_along_best_axis_1e-16_ohm_m2": 19.0, "resistivity_times_mean_free_path_along_worst_axis_1e-16_ohm_m2": 25.0}, "ground_state": {"method": "r²SCAN", "program": "dft", "energy_above_hull_meV_per_atom": 15, "magnetic_order": "none"}, "notes_on_the_results": {"notes": ["The plasma frequency is 4.11 eV in the ab plane and 3.31 along c, with a root mean square of 3.86. On their own k-mesh, these sums have 0.40 states per eV and atom at the Fermi level.", "The resistivity times λ is 19.0 × 10⁻¹⁶ Ω m² in the ab plane and 25.0 along c, with a harmonic mean of 20.7."]}, "run_times": {"this_property": ["r²SCAN single point with band energies, 31 runs (26 atoms, 100 k-points): from 29 s (bands at 24 k-points) to 5.8 min (bands at 506 k-points) on 16 vCPUs, summing to 79 min.", "BoltzTraP2, band interpolation and Boltzmann transport, 6 runs (26 atoms): from 2 s (11 bands, 24 irreducible k-points) to 40 s (11 bands, 2,408 irreducible k-points) on 4 vCPUs (AMD EPYC), summing to 66 s.", "BoltzTraP2, band interpolation and Boltzmann transport (26 atoms, 12 bands, 7,080 irreducible k-points): 3.5 min on 32 vCPUs (AMD EPYC).", "Together these used 23 vCPU-hours."]}}